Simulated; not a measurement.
{"material": "P2₁/c LaTaO₄(100) on Pm-3m KTaO₃(110)", "family": "junctions of semiconductors and insulators", "design": {"substrate": "KTaO3", "film": "LaTaO4", "fit": 1}, "method": "One abrupt interface between two stoichiometric slabs in vacuum, at 0 K, with the film strained to the substrate. Indices are on the axes of each space group's standard setting. Each crystal was relaxed beforehand in r²SCAN+rVV10 in VASP. The learned potential PET-MAD ranked its faces and endings, and with D3 chose the arrangement, and but for magnetic metals and some other magnets set the film's thinning and inner displacements and each slab's far face, which DFT holds as they are. r²SCAN+rVV10 in our DFT code (PAW, 480 eV, dipole correction) relaxed up to 6 Å on each side of the interface, and the same atoms of each slab alone, for up to three pairs of endings. The values are those of the pair with the highest work of separation less the cost of its two cuts, which is the potential's less what the bare slabs gain in DFT. Band edges are those of the unstrained bulk crystals in HSE06, plus any spin–orbit shift from r²SCAN in VASP, lined up by the atoms' potentials in each slab's middle, and followed to the interface along any field there.", "check_against_measurements": {"summary": "The valence offsets were compared with published measurements on 103 pairs, whatever face was measured, and the conduction offsets on 40, many of them derived from measured gaps. They were 0.91 and 0.93 eV off (root mean square). Half of the valence offsets were within 0.38 eV, but 19 missed by over 1 eV, and the worst by 3.9 eV. Sorted afterwards, those with a face that is said to be made neutral by a partly filled plane, or with a warning of a field, did no better than predicting no change, and those with a gap of over 6 eV were about 1.2 eV off. The work and the dipole are unchecked. About a fifth of the library was added after this comparison: most of its magnets, ordered alloys and semimetals, every crystal of over 24 atoms, and those with Pr, Nd or a noble gas.", "properties": {"valence offset": {"bar": "missed, with a mean error in a change of 0.92 eV, against a bar of 0.35 and 1.76 for predicting no change", "least_change_taken_as_resolved": "0.95 eV"}, "conduction offset": {"bar": "missed, with a mean error in a change of 0.70 eV, against a bar of 0.35 and 1.42 for predicting no change", "least_change_taken_as_resolved": "0.95 eV"}}}, "warnings": ["Nothing tests how far the two crystals would react in time, or whether this interface could be grown. Other faces, endings or oxygen contents can give very different values."], "caution": "Some of these results are doubtful; see the notes after them.", "substrate": {"formula": "KTaO3", "space_group": "Pm-3m", "lattice_lengths_A": [3.982, 3.982, 3.982], "face": "(110)", "cells_in_the_ending": 1, "outer_planes_before_relaxing": "O, KTaO at 1.4 Å, O₂ at 2.8 Å (the cut goes through a plane of O₂, and leaves it partly filled, with O)", "on_the_relaxed_bare_face": "each element's outermost atom lies at a depth of 0.0 Å for O, 0.7 Å for K and 1.4 Å for Ta", "hse06_gap_eV": 3.43, "r2scan_rvv10_gap_without_spin_orbit_coupling_eV": 2.63, "spin_orbit_coupling_included": true, "bare_ionisation_energy_eV": 7.61, "bare_electron_affinity_eV": 4.18}, "film": {"formula": "LaTaO4", "space_group": "P2_1/c", "lattice_lengths_A": [7.617, 5.561, 7.799], "face": "(100)", "cells_in_the_ending": 1, "outer_planes_before_relaxing": "La₂O₂, O₂ at 0.3 Å, Ta₂O₂ at 1.6 Å, O₂ at 2.5 Å", "on_the_relaxed_bare_face": "each element's outermost atom lies at a depth of 0.0 Å for O, 0.7 Å for La and 1.4 Å for Ta", "note": "The lattice lengths are the unstrained crystal's, and the bare levels the strained film's.", "hse06_gap_eV": 5.0, "r2scan_rvv10_gap_without_spin_orbit_coupling_eV": 3.98, "spin_orbit_coupling_included": true, "bare_ionisation_energy_eV": 7.39, "bare_electron_affinity_eV": 2.39}, "fit": "1 cell of LaTaO₄(100) on 2 of KTaO₃(110), with [010] along [1-10], in 44.8 Å² and 142 atoms; the film is strained by +2.1% and +1.3% in the plane and −1.4% along its normal", "values": {"valence_offset_eV": 1.07, "conduction_offset_eV": 2.64, "work_of_separation_J_per_m2": 1.15, "shortest_distance_across_A": 2.45, "interface_dipole_eV": 0.85, "alignment": "staggered (type II), with the lower conduction edge in KTaO₃ and the higher valence edge in LaTaO₄"}, "standard_errors": {}, "definitions": {"valence_offset_eV": "The film's valence edge less the substrate's.", "conduction_offset_eV": "The film's conduction edge less the substrate's.", "work_of_separation_J_per_m2": "The energy to part the interface into two relaxed slabs, with the film still strained.", "shortest_distance_across_A": "The shortest distance between an atom of the substrate and one of the film.", "interface_dipole_eV": "How far joining raises the film's levels against the substrate's, from where a common vacuum level puts them."}, "search": ["the learned potential PET-MAD, with D3's dispersion, relaxed 32 placings, and has a work of separation of 1.30 J/m² for this one", "KTaO₃ ends, before relaxing and in one cell of its face, in O, KTaO at 1.4 Å, O₂ at 2.8 Å (the cut goes through a plane of O₂, and leaves it partly filled, with O)", "LaTaO₄ ends, before relaxing and in one cell of its face, in La₂O₂, O₂ at 0.3 Å, Ta₂O₂ at 1.6 Å, O₂ at 2.5 Å"], "other_endings": [], "bonding": "shortest distance across 2.45 Å (La–O, the film's atom first); contacts within 1.17 times their covalent radii and 0.7 Å of both atoms' shortest: La–O 4.5 per nm² at 2.45–2.47 Å, O–K 6.7 per nm² at 2.53–2.73 Å", "structure": {"cell_A": [[0.0, 5.631, 0.0], [-7.964, 0.0, 0.0], [0.0, 0.0, 56.0]], "symbols": "O K Ta O O O K Ta O O O K Ta O O O K Ta O O O K Ta O O O K Ta O O O K Ta O O O K Ta O O O K Ta O O O K Ta O O O K Ta O O O K Ta O O O K Ta O O O K Ta O O O O La La O O Ta Ta O O O O O O O O Ta Ta O O La La O O O O La La O O Ta Ta O O O O O O O O Ta Ta O O La La O O O O La La O O Ta Ta O O O O O O O O Ta Ta O O La La O O", "substrate_atoms": 70, "positions_from_the_learned_potential_A": [[-1.99, 3.97, 7.12], [-3.98, 5.55, 7.88], [-2.0, 2.9, 8.55], [-3.98, 2.58, 8.47], [-1.99, 1.14, 9.67], [-1.99, 4.09, 9.96], [-3.98, 2.82, 11.29], [-1.99, 0.05, 11.24], [-3.98, 5.62, 11.28], [-1.99, 4.22, 12.66], [-1.99, 1.41, 12.66], [-3.98, 0.0, 14.06], [-1.99, 2.82, 14.06], [-3.98, 2.82, 14.06], [-1.99, 1.41, 15.47], [-1.99, 4.22, 15.47], [-3.98, 2.82, 16.88], [-1.99, 0.0, 16.88], [-3.98, 0.0, 16.88], [-1.99, 4.22, 18.29], [-1.99, 1.41, 18.29], [-3.98, 0.0, 19.7], [-1.99, 2.82, 19.7], [-3.98, 2.82, 19.7], [-1.99, 1.41, 21.18], [-1.98, 4.2, 21.1], [-3.98, 2.8, 22.44], [-2.03, 0.01, 22.52], [-3.98, 5.59, 22.49], [-2.0, 4.04, 23.81], [-2.0, 1.07, 24.15], [-4.0, 5.46, 26.11], [-1.99, 2.8, 25.15], [-3.97, 2.57, 25.22], [-1.94, 3.72, 26.74], [-5.97, 3.97, 7.12], [-0.0, 5.55, 7.88], [-5.98, 2.9, 8.55], [-0.0, 2.58, 8.47], [-5.97, 1.14, 9.67], [-5.98, 4.09, 9.96], [-0.0, 2.82, 11.29], [-5.97, 0.05, 11.24], [-0.0, 5.62, 11.28], [-5.97, 4.22, 12.66], [-5.97, 1.41, 12.66], [0.0, 0.0, 14.06], [-5.97, 2.82, 14.06], [0.0, 2.82, 14.06], [-5.97, 1.41, 15.47], [-5.97, 4.22, 15.47], [0.0, 2.82, 16.88], [-5.97, 0.0, 16.88], [0.0, 0.0, 16.88], [-5.97, 4.22, 18.29], [-5.97, 1.41, 18.29], [0.0, 0.0, 19.7], [-5.97, 2.82, 19.7], [0.0, 2.82, 19.7], [-5.97, 1.42, 21.19], [-5.97, 4.21, 21.11], [-0.01, 2.8, 22.44], [-6.01, 5.63, 22.52], [-7.95, 5.59, 22.5], [-5.96, 4.04, 23.82], [-5.94, 1.03, 24.18], [-7.92, 5.52, 26.37], [-5.99, 2.75, 25.13], [-7.96, 2.55, 25.16], [-6.0, 3.55, 26.79], [-0.93, 1.95, 48.88], [-4.91, 4.65, 48.88], [-7.16, 0.46, 48.14], [-3.17, 0.52, 48.16], [-1.24, 4.82, 48.55], [-5.22, 1.78, 48.54], [-1.13, 3.24, 47.51], [-5.11, 3.36, 47.52], [-3.06, 2.92, 47.43], [-7.04, 3.68, 47.43], [-4.59, 5.11, 46.42], [-0.61, 1.5, 46.41], [-1.31, 4.32, 45.77], [-5.29, 2.29, 45.77], [-2.84, 0.93, 44.86], [-6.83, 0.04, 44.88], [-4.76, 0.6, 44.84], [-0.78, 0.37, 44.83], [-4.64, 4.78, 43.57], [-0.63, 1.84, 43.57], [-6.73, 3.4, 43.58], [-2.75, 3.2, 43.55], [-4.91, 1.81, 43.24], [-0.93, 4.8, 43.25], [-2.63, 1.97, 41.55], [-6.6, 4.61, 41.55], [-0.81, 0.38, 41.23], [-4.78, 0.57, 41.26], [-2.89, 4.63, 41.24], [-6.9, 1.93, 41.21], [-2.78, 3.21, 39.97], [-6.75, 3.38, 39.98], [-4.69, 2.85, 39.97], [-0.7, 3.72, 39.96], [-6.15, 5.14, 39.1], [-2.19, 1.46, 39.1], [-2.94, 4.27, 38.34], [-6.9, 2.33, 38.33], [-4.39, 0.93, 37.46], [-0.42, 0.04, 37.49], [-6.29, 0.58, 37.48], [-2.32, 0.39, 37.46], [-6.19, 4.78, 36.21], [-2.17, 1.84, 36.21], [-0.3, 3.4, 36.22], [-4.29, 3.2, 36.18], [-6.45, 1.81, 35.88], [-2.48, 4.8, 35.88], [-4.17, 1.97, 34.19], [-0.18, 4.61, 34.19], [-2.35, 0.38, 33.86], [-6.32, 0.57, 33.89], [-4.43, 4.63, 33.87], [-0.48, 1.93, 33.85], [-4.14, 3.21, 32.59], [-0.16, 3.37, 32.6], [-6.25, 2.86, 32.63], [-2.26, 3.71, 32.59], [-7.77, 5.13, 31.71], [-3.8, 1.46, 31.7], [-4.54, 4.28, 31.03], [-0.49, 2.34, 30.98], [-6.03, 0.86, 30.02], [-2.05, 0.09, 30.08], [-0.02, 0.55, 29.98], [-3.99, 0.4, 29.98], [-7.86, 4.62, 28.91], [-3.87, 1.91, 28.84], [-1.97, 3.36, 29.1], [-5.94, 3.21, 29.13], [-0.2, 1.72, 28.5], [-4.11, 4.75, 28.59]], "relaxed_positions_A": [[-1.99, 3.97, 7.12], [-3.98, 5.55, 7.88], [-2.0, 2.9, 8.55], [-3.98, 2.58, 8.47], [-1.99, 1.14, 9.67], [-1.99, 4.09, 9.96], [-3.98, 2.82, 11.29], [-1.99, 0.05, 11.24], [-3.98, 5.62, 11.28], [-1.99, 4.22, 12.66], [-1.99, 1.41, 12.66], [-3.98, 0.0, 14.06], [-1.99, 2.82, 14.06], [-3.98, 2.82, 14.06], [-1.99, 1.41, 15.47], [-1.99, 4.22, 15.47], [-3.98, 2.82, 16.88], [-1.99, 0.0, 16.88], [-3.98, 0.0, 16.88], [-1.99, 4.22, 18.29], [-1.99, 1.41, 18.29], [-3.98, 0.0, 19.7], [-1.99, 2.82, 19.7], [-3.98, 2.82, 19.7], [-1.99, 1.41, 21.15], [-1.99, 4.2, 21.08], [-3.98, 2.8, 22.44], [-2.02, 0.02, 22.53], [-3.98, 5.6, 22.46], [-1.99, 4.06, 23.78], [-2.0, 1.08, 24.11], [-4.0, 5.49, 26.18], [-1.97, 2.82, 25.14], [-3.97, 2.58, 25.19], [-1.95, 3.74, 26.72], [-5.97, 3.97, 7.12], [-0.0, 5.55, 7.88], [-5.98, 2.9, 8.55], [-0.0, 2.58, 8.47], [-5.97, 1.14, 9.67], [-5.98, 4.09, 9.96], [-0.0, 2.82, 11.29], [-5.97, 0.05, 11.24], [-0.0, 5.62, 11.28], [-5.97, 4.22, 12.66], [-5.97, 1.41, 12.66], [0.0, 0.0, 14.06], [-5.97, 2.82, 14.06], [0.0, 2.82, 14.06], [-5.97, 1.41, 15.47], [-5.97, 4.22, 15.47], [0.0, 2.82, 16.88], [-5.97, 0.0, 16.88], [0.0, 0.0, 16.88], [-5.97, 4.22, 18.29], [-5.97, 1.41, 18.29], [0.0, 0.0, 19.7], [-5.97, 2.82, 19.7], [0.0, 2.82, 19.7], [-5.97, 1.42, 21.16], [-5.97, 4.2, 21.08], [-0.01, 2.81, 22.43], [-6.0, 5.63, 22.52], [-7.96, 5.6, 22.47], [-5.96, 4.06, 23.8], [-5.95, 1.05, 24.14], [-7.92, 5.54, 26.44], [-5.97, 2.78, 25.12], [-7.96, 2.55, 25.13], [-6.01, 3.54, 26.77], [-0.91, 1.94, 48.87], [-4.89, 4.65, 48.88], [-7.14, 0.45, 48.14], [-3.15, 0.51, 48.15], [-1.22, 4.82, 48.55], [-5.2, 1.78, 48.54], [-1.11, 3.24, 47.51], [-5.09, 3.36, 47.51], [-3.04, 2.92, 47.42], [-7.02, 3.67, 47.42], [-4.57, 5.1, 46.41], [-0.59, 1.5, 46.41], [-1.29, 4.31, 45.77], [-5.27, 2.29, 45.76], [-2.82, 0.92, 44.86], [-6.81, 0.04, 44.88], [-4.74, 0.6, 44.83], [-0.76, 0.37, 44.82], [-4.62, 4.78, 43.57], [-0.61, 1.83, 43.57], [-6.71, 3.39, 43.58], [-2.73, 3.2, 43.54], [-4.89, 1.8, 43.24], [-0.91, 4.79, 43.24], [-2.61, 1.97, 41.55], [-6.58, 4.6, 41.55], [-0.79, 0.38, 41.22], [-4.76, 0.57, 41.25], [-2.87, 4.63, 41.23], [-6.88, 1.93, 41.21], [-2.76, 3.2, 39.96], [-6.73, 3.38, 39.98], [-4.67, 2.85, 39.97], [-0.68, 3.72, 39.96], [-6.13, 5.14, 39.09], [-2.17, 1.45, 39.1], [-2.92, 4.27, 38.34], [-6.88, 2.33, 38.32], [-4.37, 0.93, 37.46], [-0.4, 0.03, 37.48], [-6.27, 0.57, 37.47], [-2.3, 0.39, 37.45], [-6.17, 4.78, 36.2], [-2.15, 1.83, 36.21], [-0.28, 3.39, 36.21], [-4.27, 3.2, 36.18], [-6.43, 1.8, 35.87], [-2.46, 4.79, 35.88], [-4.15, 1.97, 34.19], [-0.16, 4.6, 34.18], [-2.33, 0.38, 33.86], [-6.3, 0.57, 33.89], [-4.41, 4.63, 33.87], [-0.46, 1.93, 33.84], [-4.15, 3.21, 32.6], [-0.16, 3.37, 32.61], [-6.23, 2.86, 32.6], [-2.24, 3.7, 32.56], [-7.76, 5.14, 31.7], [-3.8, 1.44, 31.69], [-4.53, 4.26, 31.02], [-0.46, 2.35, 30.96], [-6.04, 0.85, 30.01], [-2.05, 0.09, 30.07], [-0.08, 0.54, 29.99], [-4.05, 0.41, 29.98], [-7.87, 4.6, 28.92], [-3.88, 1.9, 28.82], [-1.99, 3.36, 29.15], [-5.97, 3.21, 29.19], [-0.22, 1.71, 28.48], [-4.12, 4.74, 28.59]], "largest_force_eV_per_A": 0.057}, "notes_on_the_results": {"warnings": ["KTaO₃'s bare levels, and so the dipole, are those of its partly filled plane, and may be far from a real surface's. So may the line-up, where the crystals hardly bond.", "The slab of LaTaO₄ carries a field, by which its levels are put 0.17 eV higher at the interface than in its middle. The values are less sure for that.", "In the slab of LaTaO₄, the elements' potentials have shifted from the bulk's by amounts that differ by 0.29 eV, and their mean places its edges."]}, "run_times": ["structure search with the learned potential PET-MAD and D3 (142 atoms): 296 s on 16 vCPUs (Intel Xeon).", "r²SCAN+rVV10 potentials and edges of a bulk crystal in our DFT code, 2 runs (5 to 24 atoms): 4 to 8 s each on 16 vCPUs (AMD EPYC).", "HSE06 band edges of a bulk crystal in our DFT code (5 atoms): 6 s on 16 vCPUs (AMD EPYC).", "HSE06 band edges of a bulk crystal in our DFT code (24 atoms): 14 s on 60 vCPUs (AMD EPYC).", "r²SCAN+rVV10 relaxation of a slab in our DFT code, 3 runs (70 to 142 atoms): 72 to 380 s each on 16 vCPUs (Intel Xeon).", "r²SCAN+rVV10 single point of a slab in our DFT code, 3 runs (70 to 142 atoms): 44 to 167 s each on 16 vCPUs (AMD EPYC, Intel Xeon)."]}